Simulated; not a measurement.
{"formula": "Y2Ni9Al", "space_group": "Cmmm", "property": "magnetic ground state among collinear orders", "method": {"name": "r²SCAN", "program": "dft", "known_error": "On metals of V to Ni other than oxides and halides in our tests, it told rightly whether a magnet has a net moment or is an antiferromagnet in 82 of 96, made strong magnets' net moments 14% too large on average, and gave moments to 13 of 22 that have no magnetic order. Its competing phases and elements may have used any of our builds. Put on one zero, their energies agreed within 0.13 meV per atom in nine of ten, but about one magnetic run in fifty ended in another state."}, "notes": ["The moments are spins alone, and a site's is that within a sphere whose radius is about 0.4 of its atom's shortest bond.", "A label such as Ni1 counts that element's sites, in the structure's order.", "Moments that are too large can reverse the polarisation's sign, as they do in iron.", "In our tests r²SCAN made most magnetic metals' net moments too large, a few by over half. A weak moment can be several times too large, and even a large one may not be real."], "caution": "Some of these results are doubtful; see the notes after them.", "structure": {"cell": {"a": 4.891, "b": 8.379, "c": 7.911}, "sites": [["Y", "4k", 0, 0, 0.2364], ["Ni", "2b", 0.5, 0, 0], ["Ni", "4e", 0.25, 0.25, 0], ["Ni", "4f", 0.25, 0.25, 0.5], ["Ni", "8n", 0, 0.3318, 0.249], ["Al", "2c", 0.5, 0, 0.5]], "relaxed_in": "r²SCAN", "starting_structure": "a guess, made by putting other elements into another crystal's structure, and relaxing or resizing it with learned potentials"}, "values": {"magnetic_order": "ferromagnetic", "kind_of_order_is_decided_in_this_method": true, "net_moment_μB_per_formula_unit": 1.78, "magnetisation_T": 0.13, "site_moments_μB": {"Y": -0.04, "Ni1": 0.43, "Ni2": 0.36, "Ni3": 0.19, "Ni4": 0.19}, "spin_polarisation_at_fermi_level_percent": -43, "list_of_orders": [{"order": "parallel spins", "energy_meV_per_magnetic_atom": 0}, {"order": "no moments", "energy_meV_per_magnetic_atom": 13.0}]}, "ground_state": {"method": "r²SCAN", "program": "dft", "energy_above_hull_meV_per_atom": 3}, "notes_on_the_results": {"notes": ["By their coarse meshes of k-points, the list's energies can be several meV off.", "The polarisation is averaged over about 0.1 eV, and is negative since it favours the minority spin.", "DFT often gives a metal weak moments that the real one lacks, so this one's may not be real.", "This is the lowest state found from ten collinear starts. The list's distances and energies, per magnetic atom, are from rougher runs with fewer k-points, on the structure relaxed from parallel spins. With the two compared states relaxed and with the full k-points, the best other state lies 11.0 meV per magnetic atom higher. The atoms that count as magnetic here are 1/3 of the Ni."]}}